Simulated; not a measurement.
{"material": "Pm-3m TbHg(111) on P6₃/m Ca₅P₃O₁₂F(0001)", "family": "metals on semiconductors and insulators", "design": {"substrate": "Ca5P3O12F", "film": "TbHg", "fit": 1}, "method": "One abrupt interface between two stoichiometric slabs in vacuum, at 0 K, with the film strained to the substrate. Indices are on the axes of each space group's standard setting. Each crystal was relaxed beforehand in r²SCAN+rVV10 in VASP. The learned potential PET-MAD ranked its faces and endings, and with D3 chose the arrangement, and but for magnetic metals and some other magnets set the film's thinning and inner displacements and each slab's far face, which DFT holds as they are. r²SCAN+rVV10 in our DFT code (PAW, 480 eV, dipole correction) relaxed up to 6 Å on each side of the interface, and the same atoms of each slab alone, for up to three pairs of endings. The values are those of the pair with the highest work of separation less the cost of its two cuts, which is the potential's less what the bare slabs gain in DFT. Band edges are those of the unstrained bulk crystals in HSE06, plus any spin–orbit shift from r²SCAN in VASP, lined up by the atoms' potentials in each slab's middle, and followed to the interface along any field there.", "check_against_measurements": {"summary": "The barriers were compared with published measurements on 249 pairs, whatever face was measured and with a pair's two barriers related by its measured gap, and were 0.45 eV off for electrons and 0.53 for holes (root mean square), with the largest misses on wide gaps. Their differences between two substrates under one metal beat predicting none, though for electrons only narrowly without the gaps of over 5 eV, but those between two metals on one substrate didn't: they were 0.44 eV off against 0.38, though 70% of those measured at 0.2 eV or more had the right sign. The works were compared with those of 62 pairs, mostly from liquid drops on ceramics or glass and then raised by 28% (the median by which the solid metals' calculated surface energies exceed their liquids' measured surface tensions), and were 0.76 J/m² too high on average, most of all on nitrides, SiC and diamond, and their differences were worse than predicting none (1.04 against 0.54 J/m²). The dipole is unchecked. Where two metals' barriers were calculated to differ by 0.65 eV or more, the measured difference was typically a third of that, so a ranking of metals is the calculation's, and may not hold in real contacts. The 25 electron barriers that were calculated at 0.6 eV or less, with 1.5 eV or more for holes, were 0.5 eV too low on average. About a fifth of the library was added after this comparison: most of its magnets, ordered alloys and semimetals, every crystal of over 24 atoms, and those with Pr, Nd or a noble gas. Eleven electron barriers with those metals, seven of them Cr's, were then 0.77 eV off, or 0.43 without Cr on BN, which was 2.2 eV too low. Three more were stopped unfinished.", "properties": {"electron barrier": {"bar": "missed, with an error in a change of substrate of 0.63 eV, against a bar of 0.40 and 1.31 for predicting no change", "least_change_taken_as_resolved": "0.65 eV"}, "hole barrier": {"bar": "missed, with an error in a change of substrate of 0.80 eV, against a bar of 0.40 and 1.71 for predicting no change", "least_change_taken_as_resolved": "0.8 eV"}}, "failed": {"a barrier's change between two metals on one substrate": "an error of 0.44 eV, against a bar of 0.40 and 0.38 for predicting no change", "work of separation": "an error in a change of 1.04 J/m², against a bar of 0.45 and 0.54 for predicting no change"}}, "known_limit": "Against measurements of liquid metals on crystals with a gap, this method's works of separation did worse than predicting no change. They are those of ideal, clean faces, and can be many times the measured ones, above all on diamond, SiC and nitrides. Where our DFT code holds a lanthanide's 4f shell in the core, it uses pslibrary's PAW files with an added f projector. That projector was set by agreement with VASP, so a repeat in VASP isn't wholly independent.", "warnings": ["The 4f electrons of Tb are held in the core, as for a trivalent atom, by pslibrary's PAW files with an added f projector that was set by agreement with VASP.", "Only those faces of Ca₅P₃O₁₂F that have small cells were tried, so it may have one of lower energy.", "Nothing tests how far the two crystals would react in time, or whether this interface could be grown. Other faces, endings or oxygen contents can give very different values."], "caution": "Some of these results are doubtful; see the notes after them.", "substrate": {"formula": "Ca5P3O12F", "space_group": "P6_3/m", "lattice_lengths_A": [9.32, 9.32, 6.859], "face": "(0001)", "cells_in_the_ending": 1, "outer_planes_before_relaxing": "Ca, O₃ at 0.5 Å, Ca₃P₃O₆F at 1.7 Å, O₃ at 3.0 Å (the cut goes through a plane of Ca₂, and leaves it partly filled, with Ca)", "on_the_relaxed_bare_face": "each element's outermost atom lies at a depth of 0.0 Å for Ca, 0.2 Å for O, 1.3 Å for F and 1.4 Å for P", "hse06_gap_eV": 7.54, "r2scan_rvv10_gap_without_spin_orbit_coupling_eV": 6.38, "spin_orbit_coupling_included": false, "bare_ionisation_energy_eV": 7.17, "bare_electron_affinity_eV": -0.38}, "film": {"formula": "TbHg", "space_group": "Pm-3m", "lattice_lengths_A": [3.695, 3.695, 3.695], "face": "(111)", "cells_in_the_ending": 1, "outer_planes_before_relaxing": "Tb, Hg at 1.1 Å, Tb at 2.1 Å", "on_the_relaxed_bare_face": "each element's outermost atom lies at a depth of 0.0 Å for Tb and 0.7 Å for Hg", "note": "The lattice lengths are the unstrained crystal's, and the bare levels the strained film's.", "bare_work_function_eV": 2.84}, "fit": "3 cells of TbHg(111) on 1 of Ca₅P₃O₁₂F(0001), with [1-21] along [11-20], in 75.2 Å² and 162 atoms; the film is strained by +3.0% and +3.0% in the plane and −1.6% along its normal", "values": {"electron_barrier_eV": 2.5, "hole_barrier_eV": 5.05, "work_of_separation_J_per_m2": 1.24, "shortest_distance_across_A": 2.26, "interface_dipole_eV": 0.72}, "standard_errors": {}, "definitions": {"electron_barrier_eV": "The substrate's conduction edge less the Fermi level.", "hole_barrier_eV": "The Fermi level less the substrate's valence edge.", "work_of_separation_J_per_m2": "The energy to part the interface into two relaxed slabs, with the film still strained.", "shortest_distance_across_A": "The shortest distance between an atom of the substrate and one of the film.", "interface_dipole_eV": "How far joining raises the film's levels against the substrate's, from where a common vacuum level puts them."}, "search": ["the learned potential PET-MAD, with D3's dispersion, relaxed 32 placings of 2 pairs of endings, and has a work of separation of 1.32 J/m² for this one", "Ca₅P₃O₁₂F ends, before relaxing and in one cell of its face, in Ca, O₃ at 0.5 Å, Ca₃P₃O₆F at 1.7 Å, O₃ at 3.0 Å (the cut goes through a plane of Ca₂, and leaves it partly filled, with Ca)", "TbHg ends, before relaxing and in one cell of its face, in Tb, Hg at 1.1 Å, Tb at 2.1 Å", "the potential has no spin, and was given Y in place of Tb"], "other_endings": ["in the same DFT with TbHg ending in Hg, Tb at 1.1 Å, Hg at 2.1 Å, which ranks 0.13 J/m² behind: electron barrier 2.56 eV, hole barrier 4.98 eV, dipole +1.54 eV and work of separation 1.13 J/m², with a bare work function of 3.73 eV for TbHg and Tb–O nearest across (its joined cell's furthest atom, of Hg, moved 0.72 Å)"], "bonding": "shortest distance across 2.26 Å (Tb–O, the film's atom first); contacts within 1.17 times their covalent radii and 0.7 Å of both atoms' shortest: Tb–O 4.0 per nm² at 2.26–2.27 Å, Tb–Ca 1.3 per nm² at 3.61 Å", "structure": {"cell_A": [[9.32, 0.0, 0.0], [-4.66, 8.071, 0.0], [0.0, 0.0, 46.08]], "symbols": "Ca O O O Ca Ca Ca P P P O O O O O O F O O O Ca Ca O O O Ca Ca Ca P P P O O O O O O F O O O Ca Ca O O O Ca Ca Ca P P P O O O O O O F O O O Ca Ca O O O Ca Ca Ca P P P O O O O O O F O O O Ca Ca O O O Ca Ca Ca P P P O O O O O O F O O O Ca Ca O O O Ca Ca Ca P P P O O O O O O F O O O Ca Hg Tb Hg Tb Hg Tb Hg Tb Hg Tb Hg Tb Hg Tb Hg Tb Hg Tb Hg Tb Hg Tb Hg Tb Hg Tb Hg Tb Hg Tb Hg Tb Hg Tb Hg Tb", "substrate_atoms": 126, "positions_from_the_learned_potential_A": [[-0.0, 5.38, 6.52], [1.78, 7.11, 6.67], [0.6, 2.98, 6.66], [-2.39, 6.06, 6.66], [3.58, 6.06, 8.01], [2.27, 0.08, 8.01], [8.11, 1.94, 8.01], [-2.68, 5.19, 7.9], [1.51, 3.16, 7.9], [1.17, 7.8, 7.91], [2.84, 2.43, 7.81], [5.79, 1.25, 7.82], [5.34, 4.39, 7.81], [-0.25, 7.18, 8.07], [-1.43, 4.27, 8.07], [1.67, 4.7, 8.07], [9.32, 0.0, 7.78], [0.73, 2.65, 9.14], [-2.73, 6.12, 9.14], [1.99, 7.37, 9.15], [4.66, 2.69, 9.39], [0.0, 5.38, 9.73], [3.88, 5.35, 10.13], [7.36, 2.03, 10.13], [2.74, 0.69, 10.13], [1.09, 2.0, 11.35], [2.38, 8.01, 11.36], [-3.47, 6.12, 11.36], [7.32, 2.97, 11.35], [3.09, 4.85, 11.35], [3.57, 0.25, 11.35], [1.67, 5.43, 11.37], [-0.88, 6.8, 11.36], [-0.79, 3.91, 11.37], [4.92, 1.0, 11.31], [6.0, 3.76, 11.3], [3.06, 3.31, 11.3], [-4.66, 8.07, 11.38], [2.78, 0.69, 12.59], [3.87, 5.31, 12.59], [7.33, 2.06, 12.59], [0.0, 5.38, 13.07], [4.66, 2.69, 13.07], [1.88, 7.38, 13.55], [0.79, 2.76, 13.55], [-2.67, 6.01, 13.55], [3.57, 6.06, 14.78], [2.28, 0.06, 14.78], [8.13, 1.95, 14.78], [-2.66, 5.1, 14.78], [1.58, 3.22, 14.78], [1.09, 7.83, 14.78], [2.99, 2.63, 14.78], [5.54, 1.28, 14.78], [5.44, 4.16, 14.78], [-0.27, 7.09, 14.78], [-1.34, 4.3, 14.78], [1.61, 4.76, 14.78], [0.0, 0.0, 14.78], [0.79, 2.76, 16.02], [-2.67, 6.01, 16.02], [1.88, 7.38, 16.02], [4.66, 2.69, 16.5], [0.0, 5.38, 16.5], [3.87, 5.31, 16.98], [7.33, 2.06, 16.98], [2.78, 0.69, 16.98], [1.09, 2.01, 18.21], [2.38, 8.01, 18.21], [-3.47, 6.12, 18.21], [7.32, 2.97, 18.21], [3.08, 4.85, 18.21], [3.57, 0.24, 18.21], [1.67, 5.44, 18.21], [-0.88, 6.79, 18.21], [-0.78, 3.91, 18.21], [4.93, 0.98, 18.21], [6.0, 3.77, 18.21], [3.05, 3.31, 18.21], [0.0, 0.0, 18.21], [2.78, 0.69, 19.45], [3.87, 5.31, 19.45], [7.33, 2.06, 19.45], [0.0, 5.38, 19.92], [4.66, 2.69, 19.93], [1.88, 7.38, 20.41], [0.79, 2.76, 20.41], [-2.67, 6.01, 20.41], [3.58, 6.07, 21.58], [2.27, 0.06, 21.58], [8.13, 1.94, 21.59], [-2.66, 5.11, 21.65], [1.57, 3.21, 21.65], [1.1, 7.82, 21.65], [2.99, 2.62, 21.65], [5.56, 1.28, 21.66], [5.44, 4.17, 21.65], [-0.26, 7.09, 21.7], [-1.35, 4.31, 21.71], [1.61, 4.75, 21.7], [9.32, 0.0, 21.65], [0.78, 2.72, 22.88], [-2.71, 6.04, 22.88], [1.91, 7.38, 22.88], [4.66, 2.69, 23.26], [0.01, 5.38, 23.47], [3.93, 5.37, 23.85], [7.37, 1.97, 23.86], [2.7, 0.72, 23.85], [1.07, 2.02, 25.02], [2.37, 7.98, 25.02], [-3.43, 6.13, 25.03], [7.36, 2.95, 25.03], [3.08, 4.89, 25.03], [3.55, 0.22, 25.03], [1.75, 5.59, 25.12], [-1.05, 6.78, 25.1], [-0.68, 3.76, 25.11], [4.92, 0.93, 24.99], [6.06, 3.79, 24.98], [3.0, 3.35, 24.99], [4.66, 8.06, 25.22], [2.85, 0.77, 26.33], [3.91, 5.21, 26.33], [7.22, 2.09, 26.34], [4.67, 2.69, 26.63], [0.01, 5.4, 39.56], [1.56, 2.72, 38.65], [3.11, 5.4, 37.8], [-0.0, 5.4, 36.62], [1.56, 2.71, 35.57], [3.11, 5.4, 34.57], [0.0, 5.4, 33.52], [1.55, 2.7, 32.41], [3.09, 5.37, 31.46], [0.0, 5.4, 30.31], [1.67, 2.85, 29.07], [3.23, 5.52, 28.41], [0.01, 0.02, 39.56], [-3.1, 5.41, 38.65], [3.11, 0.02, 37.8], [-0.0, 0.02, 36.62], [-3.1, 5.4, 35.57], [3.11, 0.02, 34.57], [0.0, 0.02, 33.52], [-3.1, 5.39, 32.41], [3.13, 0.02, 31.46], [4.63, 8.06, 30.44], [6.28, 5.24, 29.06], [2.91, 0.04, 28.42], [4.67, 2.71, 39.56], [6.22, 0.03, 38.65], [-1.55, 2.71, 37.8], [4.66, 2.71, 36.62], [6.22, 0.02, 35.57], [-1.55, 2.71, 34.57], [4.66, 2.71, 33.52], [6.21, 0.01, 32.42], [-1.56, 2.73, 31.45], [4.67, 2.69, 30.34], [6.05, 0.04, 29.07], [7.85, 2.54, 28.42]], "relaxed_positions_A": [[-0.0, 5.38, 6.52], [1.78, 7.11, 6.67], [0.6, 2.98, 6.66], [-2.39, 6.06, 6.66], [3.58, 6.06, 8.01], [2.27, 0.08, 8.01], [8.11, 1.94, 8.01], [-2.68, 5.19, 7.9], [1.51, 3.16, 7.9], [1.17, 7.8, 7.91], [2.84, 2.43, 7.81], [5.79, 1.25, 7.82], [5.34, 4.39, 7.81], [-0.25, 7.18, 8.07], [-1.43, 4.27, 8.07], [1.67, 4.7, 8.07], [9.32, 0.0, 7.78], [0.73, 2.65, 9.14], [-2.73, 6.12, 9.14], [1.99, 7.37, 9.15], [4.66, 2.69, 9.39], [0.0, 5.38, 9.73], [3.88, 5.35, 10.13], [7.36, 2.03, 10.13], [2.74, 0.69, 10.13], [1.09, 2.0, 11.35], [2.38, 8.01, 11.36], [-3.47, 6.12, 11.36], [7.32, 2.97, 11.35], [3.09, 4.85, 11.35], [3.57, 0.25, 11.35], [1.67, 5.43, 11.37], [-0.88, 6.8, 11.36], [-0.79, 3.91, 11.37], [4.92, 1.0, 11.31], [6.0, 3.76, 11.3], [3.06, 3.31, 11.3], [-4.66, 8.07, 11.38], [2.78, 0.69, 12.59], [3.87, 5.31, 12.59], [7.33, 2.06, 12.59], [0.0, 5.38, 13.07], [4.66, 2.69, 13.07], [1.88, 7.38, 13.55], [0.79, 2.76, 13.55], [-2.67, 6.01, 13.55], [3.57, 6.06, 14.78], [2.28, 0.06, 14.78], [8.13, 1.95, 14.78], [-2.66, 5.1, 14.78], [1.58, 3.22, 14.78], [1.09, 7.83, 14.78], [2.99, 2.63, 14.78], [5.54, 1.28, 14.78], [5.44, 4.16, 14.78], [-0.27, 7.09, 14.78], [-1.34, 4.3, 14.78], [1.61, 4.76, 14.78], [0.0, 0.0, 14.78], [0.79, 2.76, 16.02], [-2.67, 6.01, 16.02], [1.88, 7.38, 16.02], [4.66, 2.69, 16.5], [0.0, 5.38, 16.5], [3.87, 5.31, 16.98], [7.33, 2.06, 16.98], [2.78, 0.69, 16.98], [1.09, 2.01, 18.21], [2.38, 8.01, 18.21], [-3.47, 6.12, 18.21], [7.32, 2.97, 18.21], [3.08, 4.85, 18.21], [3.57, 0.24, 18.21], [1.67, 5.44, 18.21], [-0.88, 6.79, 18.21], [-0.78, 3.91, 18.21], [4.93, 0.98, 18.21], [6.0, 3.77, 18.21], [3.05, 3.31, 18.21], [0.0, 0.0, 18.21], [2.78, 0.69, 19.45], [3.87, 5.31, 19.45], [7.33, 2.06, 19.45], [0.0, 5.38, 19.92], [4.66, 2.69, 19.93], [1.88, 7.38, 20.41], [0.79, 2.76, 20.41], [-2.67, 6.01, 20.41], [3.57, 6.07, 21.63], [2.28, 0.06, 21.64], [8.13, 1.95, 21.63], [-2.66, 5.1, 21.65], [1.58, 3.21, 21.65], [1.09, 7.83, 21.65], [3.0, 2.64, 21.63], [5.53, 1.28, 21.63], [5.45, 4.15, 21.63], [-0.26, 7.08, 21.68], [-1.34, 4.31, 21.68], [1.6, 4.76, 21.68], [9.32, 0.0, 21.6], [0.79, 2.71, 22.87], [-2.71, 6.03, 22.87], [1.92, 7.4, 22.87], [4.66, 2.69, 23.32], [0.0, 5.38, 23.49], [3.96, 5.3, 23.82], [7.27, 2.0, 23.82], [2.76, 0.78, 23.82], [1.09, 2.04, 25.06], [2.36, 7.99, 25.06], [-3.44, 6.11, 25.07], [7.35, 2.95, 25.02], [3.09, 4.89, 25.02], [3.54, 0.23, 25.03], [1.75, 5.59, 25.03], [-1.06, 6.79, 25.03], [-0.69, 3.76, 25.03], [4.92, 0.94, 25.05], [6.05, 3.79, 25.04], [3.02, 3.35, 25.04], [4.66, 8.07, 25.03], [2.77, 0.72, 26.3], [3.9, 5.3, 26.29], [7.31, 2.05, 26.3], [4.66, 2.69, 26.71], [-0.02, 5.36, 39.5], [1.53, 2.67, 38.58], [3.09, 5.36, 37.74], [-0.03, 5.36, 36.56], [1.53, 2.66, 35.51], [3.08, 5.36, 34.51], [-0.03, 5.36, 33.46], [1.52, 2.66, 32.31], [3.06, 5.25, 31.46], [-0.0, 5.4, 30.3], [1.72, 2.88, 29.06], [3.22, 5.58, 28.43], [-0.02, -0.02, 39.5], [-3.13, 5.36, 38.58], [3.09, -0.02, 37.74], [-0.03, -0.02, 36.56], [-3.13, 5.35, 35.51], [3.08, -0.02, 34.51], [-0.03, -0.02, 33.46], [-3.11, 5.41, 32.32], [3.21, 0.06, 31.47], [4.63, 8.06, 30.5], [6.28, 5.16, 29.04], [2.86, 0.01, 28.45], [4.64, 2.67, 39.5], [6.19, -0.02, 38.58], [-1.57, 2.67, 37.74], [4.63, 2.67, 36.56], [6.19, -0.03, 35.51], [-1.58, 2.67, 34.51], [4.63, 2.67, 33.46], [6.22, -0.01, 32.34], [-1.65, 2.77, 31.46], [4.67, 2.71, 30.32], [5.99, 0.06, 29.08], [7.9, 2.51, 28.44]], "largest_force_eV_per_A": 0.026}, "notes_on_the_results": {"warnings": ["Ca₅P₃O₁₂F's bare levels, and so the dipole, are those of its partly filled plane, and may be far from a real surface's. So may the line-up, where the crystals hardly bond."]}, "run_times": ["structure search with the learned potential PET-MAD and D3 (162 atoms): 450 s on 16 vCPUs (Intel Xeon).", "r²SCAN+rVV10 potentials and edges of a bulk crystal in our DFT code (42 atoms): 20 s on 16 vCPUs (AMD EPYC).", "HSE06 band edges of a bulk crystal in our DFT code (42 atoms): 17 s on 60 vCPUs (AMD EPYC).", "r²SCAN+rVV10 relaxation of a slab in our DFT code, 5 runs (36 to 162 atoms): 48 to 816 s each on 16 vCPUs (Intel Xeon).", "r²SCAN+rVV10 single point of a slab in our DFT code, 5 runs (36 to 162 atoms): 35 to 436 s each on 16 vCPUs (Intel Xeon)."]}